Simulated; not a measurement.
{"material": "C2/m TiO(20-1) on I-42m Cu₂ZnGeS₄(110)", "family": "metals on semiconductors and insulators", "design": {"substrate": "Cu2ZnGeS4", "film": "TiO", "fit": 1}, "method": "One abrupt interface between two stoichiometric slabs in vacuum, at 0 K, with the film strained to the substrate. Indices are on the axes of each space group's standard setting. Each crystal was relaxed beforehand in r²SCAN+rVV10 in VASP. The learned potential PET-MAD ranked its faces and endings, and with D3 chose the arrangement, and but for magnetic metals and some other magnets set the film's thinning and inner displacements and each slab's far face, which DFT holds as they are. r²SCAN+rVV10 in our DFT code (PAW, 480 eV, dipole correction) relaxed up to 6 Å on each side of the interface, and the same atoms of each slab alone, for up to three pairs of endings. The values are those of the pair with the highest work of separation less the cost of its two cuts, which is the potential's less what the bare slabs gain in DFT. Band edges are those of the unstrained bulk crystals in HSE06, plus any spin–orbit shift from r²SCAN in VASP, lined up by the atoms' potentials in each slab's middle, and followed to the interface along any field there.", "check_against_measurements": {"summary": "The barriers were compared with published measurements on 249 pairs, whatever face was measured and with a pair's two barriers related by its measured gap, and were 0.45 eV off for electrons and 0.53 for holes (root mean square), with the largest misses on wide gaps. Their differences between two substrates under one metal beat predicting none, though for electrons only narrowly without the gaps of over 5 eV, but those between two metals on one substrate didn't: they were 0.44 eV off against 0.38, though 70% of those measured at 0.2 eV or more had the right sign. The works were compared with those of 62 pairs, mostly from liquid drops on ceramics or glass and then raised by 28% (the median by which the solid metals' calculated surface energies exceed their liquids' measured surface tensions), and were 0.76 J/m² too high on average, most of all on nitrides, SiC and diamond, and their differences were worse than predicting none (1.04 against 0.54 J/m²). The dipole is unchecked. Where two metals' barriers were calculated to differ by 0.65 eV or more, the measured difference was typically a third of that, so a ranking of metals is the calculation's, and may not hold in real contacts. The 25 electron barriers that were calculated at 0.6 eV or less, with 1.5 eV or more for holes, were 0.5 eV too low on average. About a fifth of the library was added after this comparison: most of its magnets, ordered alloys and semimetals, every crystal of over 24 atoms, and those with Pr, Nd or a noble gas. Eleven electron barriers with those metals, seven of them Cr's, were then 0.77 eV off, or 0.43 without Cr on BN, which was 2.2 eV too low. Three more were stopped unfinished.", "properties": {"electron barrier": {"bar": "missed, with an error in a change of substrate of 0.63 eV, against a bar of 0.40 and 1.31 for predicting no change", "least_change_taken_as_resolved": "0.65 eV"}, "hole barrier": {"bar": "missed, with an error in a change of substrate of 0.80 eV, against a bar of 0.40 and 1.71 for predicting no change", "least_change_taken_as_resolved": "0.8 eV"}}, "failed": {"a barrier's change between two metals on one substrate": "an error of 0.44 eV, against a bar of 0.40 and 0.38 for predicting no change", "work of separation": "an error in a change of 1.04 J/m², against a bar of 0.45 and 0.54 for predicting no change"}}, "known_limit": "Against measurements of liquid metals on crystals with a gap, this method's works of separation did worse than predicting no change. They are those of ideal, clean faces, and can be many times the measured ones, above all on diamond, SiC and nitrides. Our DFT code often warns that a k-mesh, which is shifted off Γ, lacks the crystal's symmetry. For 107 bulk crystals with that warning, the HSE06 gaps were within 0.1 eV of VASP's. Its effect on the slabs is untested.", "warnings": ["Nothing tests how far the two crystals would react in time, or whether this interface could be grown. Other faces, endings or oxygen contents can give very different values."], "caution": "Some of these results are doubtful; see the notes after them.", "substrate": {"formula": "Cu2ZnGeS4", "space_group": "I-42m", "lattice_lengths_A": [5.262, 5.262, 10.58], "face": "(110)", "cells_in_the_ending": 1, "outer_planes_before_relaxing": "CuS, ZnGeS₂ at 1.9 Å (the cut goes through a plane of Cu₂S₂, and leaves it partly filled, with CuS)", "on_the_relaxed_bare_face": "each element's outermost atom lies at a depth of 0.0 Å for S, 0.7 Å for Cu, 1.9 Å for Ge and 2.5 Å for Zn", "hse06_gap_eV": 1.66, "r2scan_rvv10_gap_without_spin_orbit_coupling_eV": 0.8, "spin_orbit_coupling_included": true, "bare_ionisation_energy_eV": 6.16, "bare_electron_affinity_eV": 4.5}, "film": {"formula": "TiO", "space_group": "C2/m", "lattice_lengths_A": [9.291, 4.128, 5.825], "face": "(20-1)", "cells_in_the_ending": 1, "outer_planes_before_relaxing": "Ti₃O₂, TiO₃ at 2.1 Å, Ti at 2.3 Å", "on_the_relaxed_bare_face": "each element's outermost atom lies at a depth of 0.0 Å for O and 0.4 Å for Ti", "note": "The lattice lengths are the unstrained crystal's, and the bare levels the strained film's.", "bare_work_function_eV": 2.89}, "fit": "3 cells of TiO(20-1) on 2 of Cu₂ZnGeS₄(110), with [1-12] along [1-11], in 78.7 Å² and 186 atoms; the film is strained by +4.5% and −3.0% in the plane and −0.2% along its normal", "values": {"electron_barrier_eV": 0.56, "hole_barrier_eV": 1.1, "work_of_separation_J_per_m2": 1.99, "shortest_distance_across_A": 2.23, "interface_dipole_eV": -2.17}, "standard_errors": {}, "definitions": {"electron_barrier_eV": "The substrate's conduction edge less the Fermi level.", "hole_barrier_eV": "The Fermi level less the substrate's valence edge.", "work_of_separation_J_per_m2": "The energy to part the interface into two relaxed slabs, with the film still strained.", "shortest_distance_across_A": "The shortest distance between an atom of the substrate and one of the film.", "interface_dipole_eV": "How far joining raises the film's levels against the substrate's, from where a common vacuum level puts them."}, "search": ["the learned potential PET-MAD, with D3's dispersion, relaxed 32 placings of 2 pairs of endings, and has a work of separation of 2.21 J/m² for this one", "Cu₂ZnGeS₄ ends, before relaxing and in one cell of its face, in CuS, ZnGeS₂ at 1.9 Å (the cut goes through a plane of Cu₂S₂, and leaves it partly filled, with CuS)", "TiO ends, before relaxing and in one cell of its face, in Ti₃O₂, TiO₃ at 2.1 Å, Ti at 2.3 Å"], "other_endings": ["in the same DFT with TiO ending in TiO₃, Ti at 0.3 Å, Ti₃O₂ at 2.2 Å, which ranks 1.34 J/m² behind: electron barrier −0.02 eV, hole barrier 1.69 eV, dipole −1.85 eV and work of separation 0.61 J/m², with a bare work function of 2.63 eV for TiO and O–Cu nearest across (its joined cell's furthest atom, of Cu, moved 0.88 Å; less sure, for charge in r²SCAN's own bands and a negative barrier)"], "bonding": "shortest distance across 2.23 Å (Ti–S, the film's atom first); contacts within 1.17 times their covalent radii and 0.7 Å of both atoms' shortest: Ti–S 16.5 per nm² at 2.23–3.04 Å, Ti–Cu 6.4 per nm² at 2.53–3.03 Å, Ti–Zn 1.3 per nm² at 2.86 Å, Ti–Ge 1.3 per nm² at 2.90 Å", "structure": {"cell_A": [[6.468, 0.0, 0.0], [2.095, 12.174, 0.0], [0.0, 0.0, 48.0]], "symbols": "Cu S Zn Ge S S S Cu Cu S Zn Ge S S S Cu Cu S Zn Ge S S S Cu Cu S Zn Ge S S S Cu Cu S Zn Ge S S S Cu Cu S Zn Ge S S S Cu Cu S Zn Ge S S S Cu Cu S Zn Ge S S S Cu Cu S Zn Ge S S S Cu Cu S Zn Ge S S S Cu Cu S Zn Ge S S S Cu Cu S Zn Ge S S S Cu Ti O O O Ti O Ti Ti Ti O Ti O O O Ti O Ti Ti Ti O Ti O O O Ti O Ti Ti Ti O Ti O O O Ti O Ti Ti Ti O Ti O O O Ti O Ti Ti Ti O Ti O O O Ti O Ti Ti Ti O Ti O O O Ti O Ti Ti Ti O Ti O O O Ti O Ti Ti Ti O Ti O O O Ti O Ti Ti Ti O", "substrate_atoms": 96, "positions_from_the_learned_potential_A": [[5.69, 3.65, 7.8], [5.23, 5.56, 7.07], [1.93, 3.35, 9.57], [4.29, 6.0, 8.96], [2.1, 5.49, 8.91], [6.45, 2.22, 9.16], [5.36, 5.36, 10.89], [1.1, 5.99, 10.88], [5.36, 3.1, 10.99], [3.25, 2.24, 11.05], [4.28, 6.09, 12.83], [2.14, 3.04, 12.83], [6.47, 2.34, 12.83], [2.08, 5.29, 12.83], [3.24, 2.27, 14.63], [5.37, 3.04, 14.69], [1.05, 6.09, 14.69], [5.38, 5.31, 14.74], [2.14, 3.04, 16.55], [4.28, 6.09, 16.55], [2.14, 5.39, 16.55], [6.41, 2.25, 16.55], [5.38, 5.31, 18.35], [1.05, 6.09, 18.41], [5.37, 3.04, 18.41], [3.24, 2.27, 18.47], [4.28, 6.09, 20.27], [2.14, 3.04, 20.27], [6.47, 2.34, 20.27], [2.08, 5.29, 20.27], [3.24, 2.27, 22.08], [5.37, 3.04, 22.13], [1.05, 6.09, 22.13], [5.38, 5.31, 22.19], [2.05, 3.08, 23.94], [4.27, 6.07, 24.0], [2.1, 5.42, 24.09], [6.33, 2.26, 24.09], [5.36, 5.29, 25.77], [7.49, 6.07, 26.02], [5.29, 3.02, 26.03], [3.12, 2.4, 25.88], [0.41, 0.16, 27.82], [2.17, 2.62, 27.97], [6.27, 2.47, 28.02], [7.39, 5.86, 28.36], [3.97, 0.87, 30.12], [2.76, 0.23, 28.2], [3.51, 9.74, 7.8], [3.05, 11.65, 7.07], [6.21, 9.44, 9.57], [2.1, 12.09, 8.96], [6.39, 11.57, 8.91], [4.26, 8.31, 9.16], [3.18, 11.45, 10.89], [5.38, 12.07, 10.88], [3.18, 9.19, 10.99], [7.54, 8.33, 11.05], [2.1, 12.17, 12.83], [6.42, 9.13, 12.83], [4.28, 8.43, 12.83], [6.36, 11.38, 12.83], [7.52, 8.36, 14.63], [3.19, 9.13, 14.69], [5.33, 12.17, 14.69], [3.2, 11.4, 14.74], [6.42, 9.13, 16.55], [2.1, 12.17, 16.55], [6.42, 11.47, 16.55], [4.22, 8.34, 16.55], [3.2, 11.4, 18.35], [5.33, 12.17, 18.41], [3.19, 9.13, 18.41], [7.52, 8.36, 18.47], [2.1, 12.17, 20.27], [6.42, 9.13, 20.27], [4.28, 8.43, 20.27], [6.36, 11.38, 20.27], [7.52, 8.36, 22.08], [3.19, 9.13, 22.13], [5.33, 12.17, 22.13], [3.2, 11.4, 22.19], [6.42, 9.14, 23.92], [0.02, 0.01, 23.98], [6.46, 11.46, 23.94], [4.24, 8.33, 24.01], [3.27, 11.42, 25.74], [3.26, 0.16, 25.69], [3.35, 9.14, 25.95], [7.68, 8.33, 25.71], [4.63, 5.99, 27.92], [6.53, 9.24, 27.34], [4.49, 8.51, 27.84], [6.72, 11.46, 27.42], [7.43, 8.94, 29.41], [2.76, 4.81, 28.93], [2.35, 4.86, 40.82], [5.68, 1.53, 40.92], [7.01, 4.28, 40.89], [3.25, 2.95, 40.93], [5.17, 3.67, 40.8], [2.4, 4.97, 38.87], [6.89, 4.26, 38.84], [5.84, 1.59, 38.85], [3.19, 2.96, 38.86], [1.27, 2.27, 38.78], [5.01, 3.6, 36.88], [6.97, 4.29, 36.77], [3.16, 2.93, 36.78], [5.81, 1.59, 36.77], [1.3, 2.28, 36.68], [5.05, 3.61, 34.79], [3.11, 2.93, 34.74], [6.98, 4.29, 34.72], [5.85, 1.6, 34.72], [2.43, 4.98, 34.69], [1.2, 2.29, 32.79], [3.16, 2.96, 32.7], [5.82, 1.63, 32.65], [7.02, 4.31, 32.63], [3.98, 0.96, 32.56], [1.3, 2.29, 30.72], [5.85, 1.98, 30.62], [6.81, 10.9, 30.71], [7.04, 4.41, 30.39], [5.1, 3.76, 30.68], [7.36, 8.92, 40.82], [4.22, 5.59, 40.92], [5.55, 8.34, 40.89], [1.79, 7.01, 40.93], [3.72, 7.73, 40.8], [7.41, 9.03, 38.87], [5.44, 8.32, 38.84], [4.38, 5.65, 38.85], [1.74, 7.01, 38.86], [6.28, 6.33, 38.78], [3.55, 7.65, 36.88], [5.52, 8.35, 36.77], [1.7, 6.99, 36.78], [4.35, 5.65, 36.77], [6.31, 6.34, 36.68], [3.59, 7.66, 34.79], [1.66, 6.98, 34.74], [5.53, 8.35, 34.74], [4.37, 5.65, 34.74], [7.46, 9.03, 34.7], [6.19, 6.27, 32.82], [1.67, 6.97, 32.66], [4.32, 5.66, 32.72], [5.54, 8.32, 32.71], [2.47, 5.01, 32.58], [6.2, 6.36, 30.79], [4.33, 5.65, 30.7], [3.2, 3.02, 30.69], [5.46, 8.33, 30.7], [3.59, 7.62, 30.65], [3.81, 0.8, 40.82], [2.76, 9.65, 40.92], [2.0, 0.22, 40.89], [6.8, 11.07, 40.93], [2.26, 11.78, 40.8], [3.86, 0.91, 38.87], [1.88, 0.21, 38.84], [2.92, 9.71, 38.85], [6.75, 11.07, 38.86], [4.82, 10.39, 38.78], [2.09, 11.71, 36.88], [1.96, 0.23, 36.77], [6.71, 11.05, 36.78], [2.89, 9.71, 36.77], [4.86, 10.4, 36.68], [2.14, 11.72, 34.78], [6.68, 11.04, 34.74], [1.98, 0.24, 34.73], [2.93, 9.71, 34.73], [3.91, 0.92, 34.66], [4.76, 10.34, 32.76], [6.73, 11.05, 32.69], [2.9, 9.66, 32.68], [2.0, 0.24, 32.68], [7.5, 9.01, 32.61], [4.79, 10.33, 30.64], [2.9, 9.59, 30.69], [1.7, 6.96, 30.56], [1.85, 0.08, 30.67], [2.17, 11.58, 30.55]], "relaxed_positions_A": [[5.69, 3.65, 7.8], [5.23, 5.56, 7.07], [1.93, 3.35, 9.57], [4.29, 6.0, 8.96], [2.1, 5.49, 8.91], [6.45, 2.22, 9.16], [5.36, 5.36, 10.89], [1.1, 5.99, 10.88], [5.36, 3.1, 10.99], [3.25, 2.24, 11.05], [4.28, 6.09, 12.83], [2.14, 3.04, 12.83], [6.47, 2.34, 12.83], [2.08, 5.29, 12.83], [3.24, 2.27, 14.63], [5.37, 3.04, 14.69], [1.05, 6.09, 14.69], [5.38, 5.31, 14.74], [2.14, 3.04, 16.55], [4.28, 6.09, 16.55], [2.14, 5.39, 16.55], [6.41, 2.25, 16.55], [5.38, 5.31, 18.35], [1.05, 6.09, 18.41], [5.37, 3.04, 18.41], [3.24, 2.27, 18.47], [4.28, 6.09, 20.27], [2.14, 3.04, 20.27], [6.47, 2.34, 20.27], [2.08, 5.29, 20.27], [3.24, 2.27, 22.08], [5.37, 3.04, 22.13], [1.05, 6.09, 22.13], [5.38, 5.31, 22.19], [2.06, 3.08, 23.95], [4.29, 6.07, 24.01], [2.12, 5.42, 24.09], [6.34, 2.26, 24.07], [5.4, 5.29, 25.77], [7.56, 6.01, 26.08], [5.3, 3.01, 26.02], [3.12, 2.41, 25.9], [0.38, 0.15, 27.8], [2.19, 2.56, 28.0], [6.28, 2.45, 28.01], [7.3, 5.82, 28.41], [3.98, 0.86, 30.11], [2.72, 0.14, 28.24], [3.51, 9.74, 7.8], [3.05, 11.65, 7.07], [6.21, 9.44, 9.57], [2.1, 12.09, 8.96], [6.39, 11.57, 8.91], [4.26, 8.31, 9.16], [3.18, 11.45, 10.89], [5.38, 12.07, 10.88], [3.18, 9.19, 10.99], [7.54, 8.33, 11.05], [2.1, 12.17, 12.83], [6.42, 9.13, 12.83], [4.28, 8.43, 12.83], [6.36, 11.38, 12.83], [7.52, 8.36, 14.63], [3.19, 9.13, 14.69], [5.33, 12.17, 14.69], [3.2, 11.4, 14.74], [6.42, 9.13, 16.55], [2.1, 12.17, 16.55], [6.42, 11.47, 16.55], [4.22, 8.34, 16.55], [3.2, 11.4, 18.35], [5.33, 12.17, 18.41], [3.19, 9.13, 18.41], [7.52, 8.36, 18.47], [2.1, 12.17, 20.27], [6.42, 9.13, 20.27], [4.28, 8.43, 20.27], [6.36, 11.38, 20.27], [7.52, 8.36, 22.08], [3.19, 9.13, 22.13], [5.33, 12.17, 22.13], [3.2, 11.4, 22.19], [6.44, 9.14, 23.94], [0.02, 0.02, 23.98], [6.46, 11.47, 23.93], [4.26, 8.34, 24.01], [3.28, 11.41, 25.74], [3.28, 0.16, 25.71], [3.33, 9.13, 25.95], [7.68, 8.29, 25.74], [4.63, 6.0, 27.89], [6.55, 9.24, 27.36], [4.5, 8.52, 27.85], [6.72, 11.45, 27.39], [7.43, 8.95, 29.46], [2.75, 4.84, 28.84], [2.29, 4.85, 40.85], [5.62, 1.53, 40.96], [6.95, 4.28, 40.92], [3.19, 2.95, 40.96], [5.11, 3.66, 40.84], [2.34, 4.96, 38.9], [6.84, 4.26, 38.87], [5.78, 1.59, 38.88], [3.13, 2.95, 38.9], [1.21, 2.27, 38.82], [4.95, 3.59, 36.92], [6.91, 4.28, 36.81], [3.1, 2.92, 36.81], [5.75, 1.59, 36.81], [1.24, 2.28, 36.72], [5.0, 3.6, 34.83], [3.06, 2.91, 34.8], [6.95, 4.28, 34.76], [5.85, 1.62, 34.76], [2.4, 4.97, 34.7], [1.18, 2.26, 32.87], [3.13, 2.95, 32.72], [5.8, 1.66, 32.69], [7.02, 4.33, 32.65], [3.97, 1.0, 32.52], [1.28, 2.28, 30.76], [5.8, 2.03, 30.65], [6.84, 10.88, 30.78], [7.08, 4.45, 30.5], [5.1, 3.81, 30.69], [7.3, 8.91, 40.85], [4.16, 5.58, 40.96], [5.49, 8.33, 40.92], [1.74, 7.0, 40.96], [3.66, 7.72, 40.84], [7.35, 9.02, 38.9], [5.38, 8.32, 38.87], [4.32, 5.65, 38.88], [1.68, 7.01, 38.9], [6.22, 6.33, 38.82], [3.49, 7.65, 36.92], [5.46, 8.34, 36.81], [1.64, 6.98, 36.81], [4.29, 5.65, 36.81], [6.25, 6.33, 36.72], [3.55, 7.67, 34.83], [1.6, 6.98, 34.8], [5.48, 8.36, 34.78], [4.34, 5.65, 34.79], [7.42, 9.04, 34.68], [6.13, 6.27, 32.89], [1.62, 6.97, 32.71], [4.3, 5.66, 32.76], [5.53, 8.35, 32.75], [2.48, 5.01, 32.6], [6.15, 6.36, 30.86], [4.24, 5.66, 30.71], [3.2, 3.02, 30.69], [5.48, 8.36, 30.73], [3.59, 7.62, 30.69], [3.75, 0.79, 40.85], [2.7, 9.64, 40.96], [1.94, 0.22, 40.92], [6.75, 11.06, 40.96], [2.2, 11.78, 40.84], [3.8, 0.9, 38.9], [1.82, 0.2, 38.87], [2.86, 9.7, 38.88], [6.69, 11.07, 38.9], [4.76, 10.38, 38.82], [2.03, 11.71, 36.92], [1.9, 0.22, 36.81], [6.65, 11.04, 36.81], [2.83, 9.7, 36.81], [4.8, 10.39, 36.72], [2.1, 11.73, 34.82], [6.62, 11.05, 34.8], [1.94, 0.23, 34.77], [2.91, 9.73, 34.78], [3.88, 0.92, 34.65], [4.71, 10.36, 32.84], [6.69, 11.04, 32.74], [2.88, 9.65, 32.72], [2.01, 0.25, 32.72], [7.49, 9.01, 32.57], [4.77, 10.36, 30.74], [2.88, 9.59, 30.74], [1.68, 7.02, 30.66], [1.84, 0.17, 30.67], [2.19, 11.57, 30.63]], "largest_force_eV_per_A": 0.075}, "notes_on_the_results": {"warnings": ["Cu₂ZnGeS₄'s bare levels, and so the dipole, are those of its partly filled plane, and may be far from a real surface's. So may the line-up, where the crystals hardly bond.", "The joined cell has rearranged, moving an atom of Cu in Cu₂ZnGeS₄ by 2.2 Å, and another search could end elsewhere.", "The crystals have begun to react or mix, and the values include that. These atoms have lost at least half of their shortest bonds to their own crystal, and are bonded to the other: 1 Ge of Cu₂ZnGeS₄ (from S to Ti), 1 S of Cu₂ZnGeS₄ (from Ge to Ti), 1 S of Cu₂ZnGeS₄ (from Cu to Ti) and 1 Cu of Cu₂ZnGeS₄ (from S to Ti)."]}, "run_times": ["structure search with the learned potential PET-MAD and D3 (186 atoms): 369 s on 16 vCPUs (AMD EPYC).", "r²SCAN+rVV10 potentials and edges of a bulk crystal in our DFT code (8 atoms): 7 s on 16 vCPUs (AMD EPYC).", "HSE06 band edges of a bulk crystal in our DFT code (8 atoms): 18 s on 16 vCPUs (AMD EPYC).", "r²SCAN+rVV10 relaxation of a slab in our DFT code, 5 runs (90 to 186 atoms): 169 to 1,578 s each on 16 vCPUs (Intel Xeon).", "r²SCAN+rVV10 single point of a slab in our DFT code, 2 runs (186 atoms): 294 to 363 s each on 60 vCPUs (AMD EPYC, Intel Xeon).", "r²SCAN+rVV10 single point of a slab in our DFT code, 3 runs (90 to 96 atoms): 119 to 230 s each on 16 vCPUs (Intel Xeon)."]}